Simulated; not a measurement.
{"step": "N2* → 2 N*", "face": "Al₃Ti(110)", "method": "r²SCAN+rVV10 single points in two plane-wave PAW programs, our DFT code and VASP 6.6.1 (at 600 eV, mostly on its GW or hard potentials, with real-space projectors and from a rough start in RPBE), on a saddle and the minima on its two sides, as rev-vdW-DF2 made them from a learned potential's path. They share the slab of 84 atoms, the k-mesh and the smearing. Both values are without spin, so that they can be compared. rev-vdW-DF2 found no moment at the saddle, though r²SCAN may have a lower, magnetic state. The minima needn't be the lowest states of the reactants and products, and a star marks what is adsorbed. This tests the programs, and says nothing of the functional's own error.", "bonded": {"before": "N to 2 Al and 1 Ti (×2)", "top": "N to 2 Al and 1 Ti (×2)", "after": "N to 2 Al and 1 Ti (×2)"}, "top_above_the_minimum_before_it_eV": {"our DFT code": 0.322, "VASP": 0.32, "difference": "0.002 eV, 0.6% of their mean size"}, "top_above_the_minimum_after_it_eV": {"our DFT code": 2.326, "VASP": 2.321, "difference": "0.005 eV, 0.2% of their mean size"}, "run_times": ["r²SCAN+rVV10 single point on a slab in our DFT code, with a search for lower electronic states, 3 runs (86 atoms): 88 to 476 s each on 16 vCPUs (AMD EPYC, Intel Xeon)."]}